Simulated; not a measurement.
{"subject": "a clean grain boundary", "material": "NiAl (CsCl type)", "boundary": "Σ35 (513)[11-2] symmetric tilt boundary", "method": "Plane-wave PAW DFT in our DFT code, at 0 K, without vibrations or spin–orbit coupling. The cell is a periodic bicrystal of 100 atoms, with two equivalent boundaries about 12 Å apart. r²SCAN relaxed its atoms (to 0.01 eV/Å, from a shaken start in place of the program's test for saddles) and its third vector, with the other two held at r²SCAN's bulk lattice. The boundary's energy is the bicrystal's excess over the perfect crystal, on the same k-points in the plane. The work of separation is the energy to part one boundary into two faces in the same repeat, so it has no plastic work and no larger reconstruction. The faces are as the cut leaves them, and may keep part of the boundary. r²SCAN relaxed the faces on a coarser mesh, and their energy is on the bicrystal's. The values in PBEsol and RPBE are single points on r²SCAN's structures, scaled evenly to each method's own bulk volume. The bicrystal's mesh has 64 k-points, a Gaussian smearing of 0.15 eV is extrapolated to none, and the smooth cutoff's middle is 480 eV in r²SCAN, 450 eV in PBEsol and 450 eV in RPBE. The search for lower electronic states was on for these energies.", "search": "Potentials only proposed the structures. 2,664 trials, many with annealing, varied the grains' slide and the boundary's number of atoms, in repeats of up to 2 coincidence cells, at the crystal's own composition. Most ran on the learned potential NEP89, and the learned potential PET-MAD ranked the best. The first two searches, which were independent, did not end on the same energy. r²SCAN relaxed 6 candidates, and this is the lowest that ended soundly, or the simplest within 0.003 J/m² plus 0.7% of it. The cut is the weakest that the potential found among 95 flat and wavy ones, with the two weakest compared in r²SCAN.", "lab_check": "Our energies of conducting compounds' boundaries have no lab check, as we found no usable measurement.", "our_tests": "These are of samples from all our crystals. Of 62 boundaries searched again, about three times as long and from other seeds, 4 fell by 3 to 5% in energy and no other by over 1%. In 30, grains 1.7 times as thick changed the energy by 1.3% on average (at most 6.5%), and the excess volume by 0.03 Å (10% of its mean). Relaxing 13 again, with no symmetry and the program's own tolerances and test for saddles, left 12 within 0.5%, while one grain of the other transformed. On six, VASP's r²SCAN was within 3% of our DFT code's in the work of separation, and in the energy within 4%, or 0.003 J/m² for a twin of 0.02.", "doubts": ["Its work of separation is an upper bound, as a larger repeat or a further search may find a weaker cut."], "geometry": {"relation": "The upper grain is the lower one turned by 180° about the boundary's normal.", "disorientation_deg": 34.0, "lower_grain's_directions": {"x": "[11-2]", "y": "[-5 13 4]"}, "r²SCAN_lattice_constants_A": [2.864, 2.864, 2.864], "in_series": ["symmetric tilt about [11-2], at 122.9° (the tilt angle, which is 0° on (1-10))"]}, "boundary_energy_J_m2": {"r²SCAN": 1.326, "PBEsol": 1.228, "RPBE": 1.094}, "work_of_separation_J_m2": {"r²SCAN": 3.22, "PBEsol": 3.36, "RPBE": 2.62}, "agreement": "The methods agree on the sign of the boundary's energy, and span 17% of r²SCAN's value. The methods agree on the sign of the work of separation, and span 23% of r²SCAN's value.", "r²SCAN_form": {"about": "A bond joins unlike atoms within 3.1 Å, so any between like atoms go uncounted. An atom is disturbed if its nearest shells, of twelve or more atoms, lie, as a root mean square, over a tenth of the shortest bond from their places in either grain. A hole's radius is the distance from its middle to the nearest nucleus. Counts are for one boundary.", "excess_volume_A3_per_A2": 0.38, "repeat_in_coincidence_cells": 1, "repeat's_area_A2": 48.5, "the_boundary's_plane_is": "no mirror or glide plane", "disturbed_atoms_per_nm2": 53.6, "net_bonds_missing_per_nm2": 18.5, "bonds_cut_in_separation_per_nm2": 30.9, "shortest_distances_A": {"bicrystal": {"Al–Al": 2.62, "Al–Ni": 2.27, "Ni–Ni": 2.38}, "bulk": {"Al–Al": 2.86, "Al–Ni": 2.48, "Ni–Ni": 2.86}}, "roomiest_hole's_radius_A": {"bicrystal": 2.06, "bulk": 1.6}}, "r²SCAN_sites": {"about": "The 12 most disturbed of the boundary's unlike sites, and then the bulk's.", "columns": ["element", "height_over_the_boundary_A", "in_each_repeat", "bonds", "shortest_bond_A", "mean_bond_A", "voronoi_volume_A3"], "rows": [["Ni", 0.73, 1, 6, 2.28, 2.54, 11.7], ["Ni", -0.41, 1, 7, 2.27, 2.47, 11.4], ["Al", -0.49, 1, 6, 2.38, 2.46, 12.8], ["Al", -0.04, 1, 6, 2.34, 2.48, 13.4], ["Al", -0.24, 1, 9, 2.48, 2.64, 14.0], ["Ni", 0.21, 1, 7, 2.44, 2.55, 13.2], ["Ni", -0.48, 1, 8, 2.45, 2.57, 12.6], ["Al", -1.44, 1, 7, 2.28, 2.44, 12.1], ["Ni", 0.76, 1, 7, 2.39, 2.55, 11.8], ["Al", 0.97, 1, 7, 2.45, 2.55, 13.6], ["Al", -1.7, 1, 8, 2.36, 2.61, 13.3], ["Ni", -1.61, 1, 7, 2.41, 2.46, 11.9], ["Ni", "bulk", null, 8, 2.48, 2.48, 11.7], ["Al", "bulk", null, 8, 2.48, 2.48, 11.7]]}, "r²SCAN_other_forms": [{"repeat_in_coincidence_cells": 2, "boundary_energy_J_m2": 1.332, "excess_volume_A3_per_A2": 0.32}, {"repeat_in_coincidence_cells": 1, "boundary_energy_J_m2": 1.34, "excess_volume_A3_per_A2": 0.36}], "r²SCAN_structure": {"about": "The relaxed bicrystal, in Cartesian Å. One boundary lies at z = 12.48, and the other at about 0.", "cell": [[7.015, 0.0, 0.0], [-1.169, 6.917, 0.0], [0.0, 0.0, 24.961]], "atoms": ["Ni 5.37 4.87 0.21", "Ni 6.53 2.58 0.73", "Ni 0.77 0.25 0.76", "Al 0.71 4.99 0.97", "Al 3.12 0.92 1.64", "Ni 3.09 5.69 1.70", "Al 4.25 3.41 1.84", "Ni 5.40 1.18 2.29", "Al 5.40 5.97 2.43", "Ni -0.47 3.84 2.79", "Al 0.75 1.68 2.80", "Ni 0.72 6.35 3.14", "Al 1.92 4.20 3.36", "Ni 3.07 2.06 3.72", "Al 3.07 6.76 3.93", "Ni 4.23 4.58 4.09", "Al 5.41 2.42 4.39", "Ni 6.60 0.26 4.59", "Al -0.44 5.01 4.88", "Ni 0.75 2.82 5.06", "Al 1.89 0.65 5.34", "Ni 1.91 5.39 5.58", "Al 3.06 3.23 5.85", "Ni 4.22 1.05 6.06", "Al 4.25 5.79 6.30", "Ni 5.43 3.61 6.56", "Al 6.58 1.43 6.76", "Ni -0.44 6.19 7.06", "Al 0.73 4.03 7.30", "Ni 1.87 1.83 7.58", "Al 1.89 6.58 7.77", "Ni 3.06 4.42 8.00", "Al 4.22 2.23 8.19", "Ni 5.42 0.07 8.50", "Al 5.41 4.80 8.71", "Ni 6.53 2.57 8.91", "Al 0.75 0.47 9.30", "Ni 0.72 5.29 9.56", "Al 1.84 3.08 9.70", "Ni 3.11 0.92 9.88", "Al 3.06 5.58 10.15", "Ni 4.22 3.34 10.33", "Al 5.57 1.20 10.78", "Ni 5.44 5.87 10.87", "Al -0.44 3.70 11.04", "Al 2.81 2.17 11.99", "Ni 1.72 4.44 12.00", "Ni 3.98 0.03 12.07", "Al 0.37 6.58 12.24", "Al 4.13 4.56 12.44", "Ni 0.47 2.05 12.69", "Ni -0.68 4.34 13.21", "Ni 5.08 6.67 13.24", "Al 5.13 1.93 13.45", "Al 2.72 5.99 14.12", "Ni 2.76 1.23 14.18", "Al 1.60 3.51 14.32", "Ni 0.44 5.74 14.77", "Al 0.45 0.95 14.91", "Ni 6.32 3.07 15.27", "Al 5.10 5.24 15.28", "Ni 5.12 0.57 15.62", "Al 3.93 2.72 15.84", "Ni 2.77 4.85 16.20", "Al 2.77 0.15 16.41", "Ni 1.61 2.34 16.57", "Al 0.43 4.50 16.87", "Ni -0.75 6.65 17.07", "Al 6.28 1.91 17.36", "Ni 5.10 4.09 17.54", "Al 3.95 6.27 17.82", "Ni 3.93 1.52 18.06", "Al 2.79 3.68 18.33", "Ni 1.62 5.87 18.54", "Al 1.60 1.13 18.78", "Ni 0.42 3.31 19.04", "Al -0.74 5.49 19.24", "Ni 6.29 0.72 19.54", "Al 5.12 2.89 19.78", "Ni 3.98 5.09 20.06", "Al 3.95 0.34 20.25", "Ni 2.79 2.50 20.48", "Al 1.62 4.69 20.68", "Ni 0.42 6.84 20.98", "Al 0.43 2.12 21.19", "Ni -0.68 4.35 21.39", "Al 5.09 6.44 21.78", "Ni 5.12 1.63 22.04", "Al 4.00 3.84 22.18", "Ni 2.73 6.00 22.36", "Al 2.79 1.33 22.63", "Ni 1.62 3.57 22.81", "Al 0.27 5.72 23.26", "Ni 0.41 1.04 23.35", "Al 6.28 3.22 23.52", "Al 3.04 4.75 24.47", "Ni 4.12 2.48 24.48", "Ni 1.87 6.89 24.55", "Al 5.48 0.34 24.72", "Al 1.72 2.35 24.92"]}, "run_times": ["search for the boundary's low forms, on the learned potential NEP89 (in LAMMPS) and the learned potential PET-MAD, 4 runs: 1,051 to 1,443 s each on 16 vCPUs (AMD EPYC, Intel Xeon).", "r²SCAN relaxation of the bulk, in our DFT code (2 atoms): 13 s on 16 vCPUs (AMD EPYC).", "r²SCAN relaxation of one form of the boundary, with single points of it and of the perfect crystal, in our DFT code, 4 runs (96 to 100 atoms): 333 to 382 s each on 16 vCPUs (AMD EPYC).", "r²SCAN relaxation of one form of the boundary, with single points of it and of the perfect crystal, in our DFT code, 2 runs (196 atoms): 372 to 616 s each on 32 vCPUs (AMD EPYC, Intel Xeon).", "r²SCAN single points of the bicrystal and the perfect crystal, in our DFT code, 2 runs (100 to 196 atoms): 517 to 1,592 s each on 32 vCPUs (AMD EPYC).", "search for the weakest cut, on the learned potential PET-MAD (100 atoms): 112 s on 16 vCPUs (AMD EPYC).", "r²SCAN relaxation and single point of the cleaved cell, in our DFT code, 2 runs (100 atoms): 543 to 640 s each on 32 vCPUs (AMD EPYC, Intel Xeon).", "PBEsol relaxation of the bulk, in our DFT code (2 atoms): 12 s on 16 vCPUs (AMD EPYC).", "PBEsol single points of the bicrystal and the perfect crystal, in our DFT code (100 atoms): 318 s on 16 vCPUs (AMD EPYC).", "PBEsol single point of the cleaved cell, in our DFT code (100 atoms): 275 s on 32 vCPUs (AMD EPYC).", "RPBE relaxation of the bulk, in our DFT code (2 atoms): 17 s on 16 vCPUs (AMD EPYC).", "RPBE single points of the bicrystal and the perfect crystal, in our DFT code (100 atoms): 419 s on 16 vCPUs (Intel Xeon).", "RPBE single point of the cleaved cell, in our DFT code (100 atoms): 278 s on 32 vCPUs (AMD EPYC).", "r²SCAN single points of the bicrystal and the perfect crystal, in our DFT code (96 atoms): 1,172 s on 16 vCPUs (Intel Xeon)."]}